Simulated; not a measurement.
{"series": "Thermal ALD on Ni(111) with CH3OH", "what_changes": "the metal's precursor", "about": "These values are gathered from the members' own records, and the series may have further members that aren't given here. A pair of members is compared in the methods that have both. The methods disagree on it if two put it in opposite orders, each by more than any stated margin, and it's otherwise too close to tell if one is within that margin. Signs are counted likewise. A percentage is null where the mean size is within the margin. Agreement between methods doesn't show that they're right.", "quantities": [{"quantity": "the lowest temperature at which the film grows, limited or not, in K", "methods_and_checks": ["Our own mean-field simulations of thermal ALD on one face of the film, every 25 °C from 50 to 650 °C, with rate constants from plane-wave DFT: rev-vdW-DF2's structures and vibrations, and each functional's single points. Doses are 10 Pa of the precursor for 2 s and 100 Pa of each co-reactant for 10 s. optB88-vdW is close kin to rev-vdW-DF2, and RPBE has no dispersion, which can give a molecule a false barrier to landing. The model has only the film's own surface and buries free carbon only where a quantity says so, so it can miss the decomposition that ends a real window. It assumes that by-products never return, so that an uphill cycle can run, that a dose of Si or B limits itself, and that just one layer of a compound film can react in a cycle, and mixes freely. It also assumes that H and a co-reactant's own species don't crowd the precursor's, though in DFT's layers they do. Many windows rest on that, so a note gives rev-vdW-DF2's value with shared crowding where it differs. Each cycle has its own list of steps, whose choice can change a carbon-bearing precursor's growth hundreds of times, and decide whether there is any. A full layer can jam, since a step's products need their whole size in it, which can give a false lack of growth. Growth can be very sensitive to those sizes: making one residue 7% smaller cut one cycle's a hundredfold, and giving fragments that differ only in H their own sizes, in place of one, moved some onsets by over 200 K, in several functionals alike. Growth counts as the film's where it's near its composition, the precursor doesn't go on depositing with its residues, and no one foreign solid stays favoured, with over one atom a nm² of its foreign elements on the face, through all the doses (in unlimited growth, the precursor's) of the last cycle, or of most of the last ones where they swing. One usually is after some dose, so a real film may be impure. Growth doesn't count as self-limited where a longer dose of the precursor, or of a co-reactant with Al or Zn, was found to raise the deposit steeply, to several layers. All four functionals put every checked deposition from a halide, a carbonyl or RuO4 too far uphill, by about half of its enthalpy's mean size, so a lack of growth, or etching, may be false even where they agree. This model missed our pass mark against published processes (70% of each outcome right, and temperatures within 50 K, better than guessing their median and 75% in order). So did an earlier version, whose cases guided its changes. It ran at its own doses, on flat faces, and is fitted to no case, but wasn't built blind to any. Growth counted, self-limited or not, at any temperature that the paper tried, unless one foreign solid stayed favoured. The figures are rev-vdW-DF2's. Its new cases are too few for a pass. Of 6 processes that grew the metal, it grew it in 3, but all of those are just old cases with one more dose. In 6 that grew an oxide or a nitride, it grew no metal, but nothing else either. For 7 precursors, its temperatures of decomposition were a mean 219 K from the published ones (42% of the absolute temperature; +162 K with its sign), or 120 K (23%; +40 K) if their carbon can become graphite, against 85 K for guessing their median. Many of the published ones are only upper bounds, and one is disputed. On the old cases, which are no test of the changes, it grew the metal in 19 of the 24 that did (RPBE in 4, and rev-vdW-DF2 in 2 if every adsorbate crowds every other), and wrongly in 3 of the 11 that didn't. It was off by 78 K (16%; +58 K) in 18 lowest reported temperatures of growth, against 47 K for guessing, and by 267 K (50%; +255 K) in 8 of decomposition, or 126 K (24%; +37 K) with graphite, against 86 K. Temperatures outside 50 to 650 °C count as those ends, and without graphite 9 of the 15 precursors didn't decompose below 650 °C. Most of the processes that grew the metal burn the ligands of Ru, Rh or Ir, and none confirms the model's growth from a chloride, or of a silicide or an aluminide. The model also missed our pass mark on published processes for Co, Cu, Ni, Pt, W and four nitrides, with no silicide or aluminide among them. They were listed beforehand, but the model was then changed after runs on closely related cycles, and a few weren't calculated. In rev-vdW-DF2 it grew the metal in 13 of 15 that did (7 if every adsorbate crowds every other, and 4 in RPBE), though two of those were only a Cu precursor's own decomposition. The count stayed at 13 until more of nitrogen's steps were added, which made it 14, but that came after these results had been seen, so the gain is no test. It grew the metal in just 2 of 12 more that had been set aside as poorer tests. It grew a conducting nitride in 2 of 10 that did, and only from 450 °C. Of 28 that gave an oxide, another nitride or nothing, it wrongly grew the conductor in 11 (4 with that crowding), and nothing in 14. With O₂ or O₃ as the only co-reactant, all 12 processes of Co, Cu, Ni and W really gave oxides, but it gave the metal in 7. It was off by a mean 122 K (23% of the absolute temperature; +89 K with its sign) in 11 lowest reported temperatures of growth, most of all on the nitrides, against 79 K for guessing their median. In 11 temperatures of decomposition, many only bounds and none on Cu or Ni, it was off by 264 K (51%; +264 K), or 135 K (26%; +84 K) with graphite, against 66 K. Those figures count as 650 °C the 2 that didn't grow below that, and the 7 that didn't decompose (1 with graphite)."], "members": [{"member": "Ni(CH2CHCH2)2", "note": "None up to 923 K in rev-vdW-DF2, r²SCAN+rVV10, optB88-vdW and RPBE. The cycles already deposit from 498 K in rev-vdW-DF2 (solid C), 598 K in r²SCAN+rVV10 (solid C) and 473 K in optB88-vdW (solid C), and only the favouring of that solid keeps this from counting. How much of it would form wasn't calculated. With no Hubbard U, rev-vdW-DF2 forms NiO from its elements with a static energy of -1.50 eV, 40% less in size than r²SCAN+rVV10's -2.51, so it may miss an oxide. The precursor's carbon has no sink in the model's main runs, so any that stays shuts the face, and limits the growth by assumption. A lack of deposition by the precursor alone, or a window's upper end, is therefore no sign that it's stable. In the other limit, if its carbon can also become graphite with no barrier, which may be too easy, the precursor alone first goes on depositing at 150 °C in rev-vdW-DF2. Only bare C atoms and chains become graphite, so any other fragments can jam the face, and delay that by over 100 K."}, {"member": "Ni(CH2CHCH2)Cp", "note": "None up to 923 K in rev-vdW-DF2, r²SCAN+rVV10, optB88-vdW and RPBE. The cycles already deposit from 823 K in rev-vdW-DF2 (solid C), 823 K in r²SCAN+rVV10 (solid C) and 773 K in optB88-vdW (solid C), and only the favouring of that solid keeps this from counting. How much of it would form wasn't calculated. With no Hubbard U, rev-vdW-DF2 forms NiO from its elements with a static energy of -1.50 eV, 40% less in size than r²SCAN+rVV10's -2.51, so it may miss an oxide. The precursor's carbon has no sink in the model's main runs, so any that stays shuts the face, and limits the growth by assumption. A lack of deposition by the precursor alone, or a window's upper end, is therefore no sign that it's stable. In the other limit, if its carbon can also become graphite with no barrier, which may be too easy, the precursor alone first goes on depositing at 300 °C in rev-vdW-DF2. Only bare C atoms and chains become graphite, so any other fragments can jam the face, and delay that by over 100 K."}, {"member": "Ni(CO)4", "note": "None up to 923 K in rev-vdW-DF2, r²SCAN+rVV10 and optB88-vdW. Perhaps lower in RPBE. With shared crowding, 348 K. The cycles already deposit from 348 K in rev-vdW-DF2 (solid C), 348 K in r²SCAN+rVV10 (solid C) and 348 K in optB88-vdW (solid C), and only the favouring of that solid keeps this from counting. How much of it would form wasn't calculated. With no Hubbard U, rev-vdW-DF2 forms NiO from its elements with a static energy of -1.50 eV, 40% less in size than r²SCAN+rVV10's -2.51, so it may miss an oxide. The precursor's carbon has no sink in the model's main runs, so any that stays shuts the face, and limits the growth by assumption. A lack of deposition by the precursor alone, or a window's upper end, is therefore no sign that it's stable. In the other limit, if its carbon can also become graphite with no barrier, which may be too easy, the precursor alone first goes on depositing at 75 °C in rev-vdW-DF2. Only bare C atoms and chains become graphite, so any other fragments can jam the face, and delay that by over 100 K.", "RPBE": 323.0}, {"member": "Ni(EtCp)2", "note": "None up to 923 K in rev-vdW-DF2, r²SCAN+rVV10, optB88-vdW and RPBE. The cycles already deposit from 923 K in rev-vdW-DF2 (solid C) and 898 K in optB88-vdW (solid C), and only the favouring of that solid keeps this from counting. How much of it would form wasn't calculated. With no Hubbard U, rev-vdW-DF2 forms NiO from its elements with a static energy of -1.50 eV, 40% less in size than r²SCAN+rVV10's -2.51, so it may miss an oxide. The precursor's carbon has no sink in the model's main runs, so any that stays shuts the face, and limits the growth by assumption. A lack of deposition by the precursor alone, or a window's upper end, is therefore no sign that it's stable. In the other limit, if its carbon can also become graphite with no barrier, which may be too easy, the precursor alone first goes on depositing at 350 °C in rev-vdW-DF2. Only bare C atoms and chains become graphite, so any other fragments can jam the face, and delay that by over 100 K."}, {"member": "Ni(Me-amd)2", "note": "None up to 923 K in rev-vdW-DF2, r²SCAN+rVV10, optB88-vdW and RPBE. The cycles already deposit from 848 K in optB88-vdW (solid C), and only the favouring of that solid keeps this from counting. How much of it would form wasn't calculated. With no Hubbard U, rev-vdW-DF2 forms NiO from its elements with a static energy of -1.50 eV, 40% less in size than r²SCAN+rVV10's -2.51, so it may miss an oxide. The precursor's carbon has no sink in the model's main runs, so any that stays shuts the face, and limits the growth by assumption. A lack of deposition by the precursor alone, or a window's upper end, is therefore no sign that it's stable. In the other limit, if its carbon can also become graphite with no barrier, which may be too easy, the precursor alone first goes on depositing at 300 °C in rev-vdW-DF2. Only bare C atoms and chains become graphite, so any other fragments can jam the face, and delay that by over 100 K."}, {"member": "Ni(acac)2", "note": "None up to 923 K in rev-vdW-DF2, r²SCAN+rVV10, optB88-vdW and RPBE. The cycles already deposit from 873 K in optB88-vdW (solid C), and only the favouring of that solid keeps this from counting. How much of it would form wasn't calculated. With no Hubbard U, rev-vdW-DF2 forms NiO from its elements with a static energy of -1.50 eV, 40% less in size than r²SCAN+rVV10's -2.51, so it may miss an oxide. The precursor's carbon has no sink in the model's main runs, so any that stays shuts the face, and limits the growth by assumption. A lack of deposition by the precursor alone, or a window's upper end, is therefore no sign that it's stable. In the other limit, if its carbon can also become graphite with no barrier, which may be too easy, the precursor alone first goes on depositing at 225 °C in rev-vdW-DF2. Only bare C atoms and chains become graphite, so any other fragments can jam the face, and delay that by over 100 K."}, {"member": "Ni(dmap)2", "note": "None up to 923 K in rev-vdW-DF2, r²SCAN+rVV10, optB88-vdW and RPBE. The cycles already deposit from 373 K in optB88-vdW (solid C), and only the favouring of that solid keeps this from counting. How much of it would form wasn't calculated. With no Hubbard U, rev-vdW-DF2 forms NiO from its elements with a static energy of -1.50 eV, 40% less in size than r²SCAN+rVV10's -2.51, so it may miss an oxide. The precursor's carbon has no sink in the model's main runs, so any that stays shuts the face, and limits the growth by assumption. A lack of deposition by the precursor alone, or a window's upper end, is therefore no sign that it's stable. In the other limit, if its carbon can also become graphite with no barrier, which may be too easy, the precursor alone first goes on depositing at 150 °C in rev-vdW-DF2. Only bare C atoms and chains become graphite, so any other fragments can jam the face, and delay that by over 100 K. "}, {"member": "Ni(iPr-dad)2", "note": "None up to 923 K in rev-vdW-DF2, r²SCAN+rVV10, optB88-vdW and RPBE. The cycles already deposit from 898 K in optB88-vdW (solid C), and only the favouring of that solid keeps this from counting. How much of it would form wasn't calculated. With no Hubbard U, rev-vdW-DF2 forms NiO from its elements with a static energy of -1.50 eV, 40% less in size than r²SCAN+rVV10's -2.51, so it may miss an oxide. The precursor's carbon has no sink in the model's main runs, so any that stays shuts the face, and limits the growth by assumption. A lack of deposition by the precursor alone, or a window's upper end, is therefore no sign that it's stable. In the other limit, if its carbon can also become graphite with no barrier, which may be too easy, the precursor alone first goes on depositing at 200 °C in rev-vdW-DF2. Only bare C atoms and chains become graphite, so any other fragments can jam the face, and delay that by over 100 K."}, {"member": "Ni(tmeda)Cl2", "note": "None up to 923 K in rev-vdW-DF2, optB88-vdW and RPBE. The cycles already deposit from 723 K in rev-vdW-DF2 (solid C), 723 K in optB88-vdW (solid C) and 623 K in RPBE (solid C), and only the favouring of that solid keeps this from counting. How much of it would form wasn't calculated. With no Hubbard U, rev-vdW-DF2 forms NiO from its elements with a static energy of -1.50 eV, 40% less in size than r²SCAN+rVV10's -2.51, so it may miss an oxide. The precursor's carbon has no sink in the model's main runs, so any that stays shuts the face, and limits the growth by assumption. A lack of deposition by the precursor alone, or a window's upper end, is therefore no sign that it's stable. In the other limit, if its carbon can also become graphite with no barrier, which may be too easy, the precursor alone first goes on depositing at 500 °C in rev-vdW-DF2. Only bare C atoms and chains become graphite, so any other fragments can jam the face, and delay that by over 100 K. Each functional takes free Ni(tmeda)Cl2 at its own lowest spin, with 0 unpaired electrons in rev-vdW-DF2, but 2 in r²SCAN+rVV10 and 2 in RPBE. On the face they all began from rev-vdW-DF2's spin, so one that favours another may bind it too weakly, by up to several tenths of an eV.", "r²SCAN+rVV10": 723.0}, {"member": "NiCl2", "note": "For this halide the functionals may err downhill. rev-vdW-DF2's enthalpy of NiCl2(g) → Ni(s) + Cl2(g) at 25 °C is 0.29 eV, 63% under CCSD(T)'s 0.78 (which uses the metal's measured sublimation), and optB88-vdW's is near it. So their growth, above all by the precursor alone, may be false or begin too cold. With no Hubbard U, rev-vdW-DF2 forms NiO from its elements with a static energy of -1.50 eV, 40% less in size than r²SCAN+rVV10's -2.51, so it may miss an oxide. In rev-vdW-DF2 NiCl2's dose is over 10,000 times its vapour pressure at 50 to 275 °C, so it would probably just condense there. The model doesn't let it, so any growth there may be false.", "rev-vdW-DF2": 598.0, "r²SCAN+rVV10": 723.0, "optB88-vdW": 623.0, "RPBE": 923.0}, {"member": "NiCp(NO)", "note": "None up to 923 K in rev-vdW-DF2, r²SCAN+rVV10, optB88-vdW and RPBE. The cycles already deposit from 773 K in rev-vdW-DF2 (solid C), 748 K in r²SCAN+rVV10 (solid C) and 748 K in optB88-vdW (solid C), and only the favouring of that solid keeps this from counting. How much of it would form wasn't calculated. With no Hubbard U, rev-vdW-DF2 forms NiO from its elements with a static energy of -1.50 eV, 40% less in size than r²SCAN+rVV10's -2.51, so it may miss an oxide. The precursor's carbon has no sink in the model's main runs, so any that stays shuts the face, and limits the growth by assumption. A lack of deposition by the precursor alone, or a window's upper end, is therefore no sign that it's stable. In the other limit, if its carbon can also become graphite with no barrier, which may be too easy, the precursor alone first goes on depositing at 300 °C in rev-vdW-DF2. Only bare C atoms and chains become graphite, so any other fragments can jam the face, and delay that by over 100 K."}, {"member": "NiCp2", "note": "None up to 923 K in rev-vdW-DF2, r²SCAN+rVV10, optB88-vdW and RPBE. The cycles already deposit from 873 K in rev-vdW-DF2 (solid C) and 848 K in optB88-vdW (solid C), and only the favouring of that solid keeps this from counting. How much of it would form wasn't calculated. With no Hubbard U, rev-vdW-DF2 forms NiO from its elements with a static energy of -1.50 eV, 40% less in size than r²SCAN+rVV10's -2.51, so it may miss an oxide. The precursor's carbon has no sink in the model's main runs, so any that stays shuts the face, and limits the growth by assumption. A lack of deposition by the precursor alone, or a window's upper end, is therefore no sign that it's stable. In the other limit, if its carbon can also become graphite with no barrier, which may be too easy, the precursor alone first goes on depositing at 275 °C in rev-vdW-DF2. Only bare C atoms and chains become graphite, so any other fragments can jam the face, and delay that by over 100 K."}]}, {"quantity": "the lowest temperature at which the precursor by itself goes on depositing its metal, or a carbide, nitride, oxide or phosphide of it, in K", "methods_and_checks": ["Our own mean-field simulations of thermal ALD on one face of the film, every 25 °C from 50 to 650 °C, with rate constants from plane-wave DFT: rev-vdW-DF2's structures and vibrations, and each functional's single points. Doses are 10 Pa of the precursor for 2 s and 100 Pa of each co-reactant for 10 s. optB88-vdW is close kin to rev-vdW-DF2, and RPBE has no dispersion, which can give a molecule a false barrier to landing. The model has only the film's own surface and buries free carbon only where a quantity says so, so it can miss the decomposition that ends a real window. It assumes that by-products never return, so that an uphill cycle can run, that a dose of Si or B limits itself, and that just one layer of a compound film can react in a cycle, and mixes freely. It also assumes that H and a co-reactant's own species don't crowd the precursor's, though in DFT's layers they do. Many windows rest on that, so a note gives rev-vdW-DF2's value with shared crowding where it differs. Each cycle has its own list of steps, whose choice can change a carbon-bearing precursor's growth hundreds of times, and decide whether there is any. A full layer can jam, since a step's products need their whole size in it, which can give a false lack of growth. Growth can be very sensitive to those sizes: making one residue 7% smaller cut one cycle's a hundredfold, and giving fragments that differ only in H their own sizes, in place of one, moved some onsets by over 200 K, in several functionals alike. Growth counts as the film's where it's near its composition, the precursor doesn't go on depositing with its residues, and no one foreign solid stays favoured, with over one atom a nm² of its foreign elements on the face, through all the doses (in unlimited growth, the precursor's) of the last cycle, or of most of the last ones where they swing. One usually is after some dose, so a real film may be impure. Growth doesn't count as self-limited where a longer dose of the precursor, or of a co-reactant with Al or Zn, was found to raise the deposit steeply, to several layers. All four functionals put every checked deposition from a halide, a carbonyl or RuO4 too far uphill, by about half of its enthalpy's mean size, so a lack of growth, or etching, may be false even where they agree. This model missed our pass mark against published processes (70% of each outcome right, and temperatures within 50 K, better than guessing their median and 75% in order). So did an earlier version, whose cases guided its changes. It ran at its own doses, on flat faces, and is fitted to no case, but wasn't built blind to any. Growth counted, self-limited or not, at any temperature that the paper tried, unless one foreign solid stayed favoured. The figures are rev-vdW-DF2's. Its new cases are too few for a pass. Of 6 processes that grew the metal, it grew it in 3, but all of those are just old cases with one more dose. In 6 that grew an oxide or a nitride, it grew no metal, but nothing else either. For 7 precursors, its temperatures of decomposition were a mean 219 K from the published ones (42% of the absolute temperature; +162 K with its sign), or 120 K (23%; +40 K) if their carbon can become graphite, against 85 K for guessing their median. Many of the published ones are only upper bounds, and one is disputed. On the old cases, which are no test of the changes, it grew the metal in 19 of the 24 that did (RPBE in 4, and rev-vdW-DF2 in 2 if every adsorbate crowds every other), and wrongly in 3 of the 11 that didn't. It was off by 78 K (16%; +58 K) in 18 lowest reported temperatures of growth, against 47 K for guessing, and by 267 K (50%; +255 K) in 8 of decomposition, or 126 K (24%; +37 K) with graphite, against 86 K. Temperatures outside 50 to 650 °C count as those ends, and without graphite 9 of the 15 precursors didn't decompose below 650 °C. Most of the processes that grew the metal burn the ligands of Ru, Rh or Ir, and none confirms the model's growth from a chloride, or of a silicide or an aluminide. The model also missed our pass mark on published processes for Co, Cu, Ni, Pt, W and four nitrides, with no silicide or aluminide among them. They were listed beforehand, but the model was then changed after runs on closely related cycles, and a few weren't calculated. In rev-vdW-DF2 it grew the metal in 13 of 15 that did (7 if every adsorbate crowds every other, and 4 in RPBE), though two of those were only a Cu precursor's own decomposition. The count stayed at 13 until more of nitrogen's steps were added, which made it 14, but that came after these results had been seen, so the gain is no test. It grew the metal in just 2 of 12 more that had been set aside as poorer tests. It grew a conducting nitride in 2 of 10 that did, and only from 450 °C. Of 28 that gave an oxide, another nitride or nothing, it wrongly grew the conductor in 11 (4 with that crowding), and nothing in 14. With O₂ or O₃ as the only co-reactant, all 12 processes of Co, Cu, Ni and W really gave oxides, but it gave the metal in 7. It was off by a mean 122 K (23% of the absolute temperature; +89 K with its sign) in 11 lowest reported temperatures of growth, most of all on the nitrides, against 79 K for guessing their median. In 11 temperatures of decomposition, many only bounds and none on Cu or Ni, it was off by 264 K (51%; +264 K), or 135 K (26%; +84 K) with graphite, against 66 K. Those figures count as 650 °C the 2 that didn't grow below that, and the 7 that didn't decompose (1 with graphite)."], "members": [{"member": "Ni(CH2CHCH2)2", "note": "No temperature can be given in RPBE. With shared crowding, 473 K. The precursor's carbon has no sink in the model's main runs, so any that stays shuts the face, and limits the growth by assumption. A lack of deposition by the precursor alone, or a window's upper end, is therefore no sign that it's stable. In the other limit, if its carbon can also become graphite with no barrier, which may be too easy, the precursor alone first goes on depositing at 150 °C in rev-vdW-DF2. Only bare C atoms and chains become graphite, so any other fragments can jam the face, and delay that by over 100 K.", "rev-vdW-DF2": 498.0, "r²SCAN+rVV10": 573.0, "optB88-vdW": 473.0}, {"member": "Ni(CH2CHCH2)Cp", "note": "No temperature can be given in RPBE. With shared crowding, 798 K. The precursor's carbon has no sink in the model's main runs, so any that stays shuts the face, and limits the growth by assumption. A lack of deposition by the precursor alone, or a window's upper end, is therefore no sign that it's stable. In the other limit, if its carbon can also become graphite with no barrier, which may be too easy, the precursor alone first goes on depositing at 300 °C in rev-vdW-DF2. Only bare C atoms and chains become graphite, so any other fragments can jam the face, and delay that by over 100 K.", "rev-vdW-DF2": 823.0, "r²SCAN+rVV10": 873.0, "optB88-vdW": 798.0}, {"member": "Ni(CO)4", "note": "Perhaps lower in RPBE. With no Hubbard U, rev-vdW-DF2 forms NiO from its elements with a static energy of -1.50 eV, 40% less in size than r²SCAN+rVV10's -2.51, so it may miss an oxide. The precursor's carbon has no sink in the model's main runs, so any that stays shuts the face, and limits the growth by assumption. A lack of deposition by the precursor alone, or a window's upper end, is therefore no sign that it's stable. In the other limit, if its carbon can also become graphite with no barrier, which may be too easy, the precursor alone first goes on depositing at 75 °C in rev-vdW-DF2. Only bare C atoms and chains become graphite, so any other fragments can jam the face, and delay that by over 100 K.", "rev-vdW-DF2": 348.0, "r²SCAN+rVV10": 348.0, "optB88-vdW": 348.0, "RPBE": 323.0}, {"member": "Ni(EtCp)2", "note": "No temperature can be given in rev-vdW-DF2, r²SCAN+rVV10, optB88-vdW and RPBE. The precursor's carbon has no sink in the model's main runs, so any that stays shuts the face, and limits the growth by assumption. A lack of deposition by the precursor alone, or a window's upper end, is therefore no sign that it's stable. In the other limit, if its carbon can also become graphite with no barrier, which may be too easy, the precursor alone first goes on depositing at 350 °C in rev-vdW-DF2. Only bare C atoms and chains become graphite, so any other fragments can jam the face, and delay that by over 100 K."}, {"member": "Ni(Me-amd)2", "note": "No temperature can be given in rev-vdW-DF2, r²SCAN+rVV10, optB88-vdW and RPBE. The precursor's carbon has no sink in the model's main runs, so any that stays shuts the face, and limits the growth by assumption. A lack of deposition by the precursor alone, or a window's upper end, is therefore no sign that it's stable. In the other limit, if its carbon can also become graphite with no barrier, which may be too easy, the precursor alone first goes on depositing at 300 °C in rev-vdW-DF2. Only bare C atoms and chains become graphite, so any other fragments can jam the face, and delay that by over 100 K."}, {"member": "Ni(acac)2", "note": "No temperature can be given in rev-vdW-DF2, r²SCAN+rVV10, optB88-vdW and RPBE. With no Hubbard U, rev-vdW-DF2 forms NiO from its elements with a static energy of -1.50 eV, 40% less in size than r²SCAN+rVV10's -2.51, so it may miss an oxide. The precursor's carbon has no sink in the model's main runs, so any that stays shuts the face, and limits the growth by assumption. A lack of deposition by the precursor alone, or a window's upper end, is therefore no sign that it's stable. In the other limit, if its carbon can also become graphite with no barrier, which may be too easy, the precursor alone first goes on depositing at 225 °C in rev-vdW-DF2. Only bare C atoms and chains become graphite, so any other fragments can jam the face, and delay that by over 100 K."}, {"member": "Ni(dmap)2", "note": "No temperature can be given in r²SCAN+rVV10 and RPBE. With shared crowding, 473 K. With no Hubbard U, rev-vdW-DF2 forms NiO from its elements with a static energy of -1.50 eV, 40% less in size than r²SCAN+rVV10's -2.51, so it may miss an oxide. The precursor's carbon has no sink in the model's main runs, so any that stays shuts the face, and limits the growth by assumption. A lack of deposition by the precursor alone, or a window's upper end, is therefore no sign that it's stable. In the other limit, if its carbon can also become graphite with no barrier, which may be too easy, the precursor alone first goes on depositing at 150 °C in rev-vdW-DF2. Only bare C atoms and chains become graphite, so any other fragments can jam the face, and delay that by over 100 K.", "rev-vdW-DF2": 448.0, "optB88-vdW": 448.0}, {"member": "Ni(iPr-dad)2", "note": "No temperature can be given in rev-vdW-DF2, r²SCAN+rVV10, optB88-vdW and RPBE. The precursor's carbon has no sink in the model's main runs, so any that stays shuts the face, and limits the growth by assumption. A lack of deposition by the precursor alone, or a window's upper end, is therefore no sign that it's stable. In the other limit, if its carbon can also become graphite with no barrier, which may be too easy, the precursor alone first goes on depositing at 200 °C in rev-vdW-DF2. Only bare C atoms and chains become graphite, so any other fragments can jam the face, and delay that by over 100 K."}, {"member": "Ni(tmeda)Cl2", "note": "No temperature can be given in r²SCAN+rVV10. With shared crowding, 798 K. The precursor's carbon has no sink in the model's main runs, so any that stays shuts the face, and limits the growth by assumption. A lack of deposition by the precursor alone, or a window's upper end, is therefore no sign that it's stable. In the other limit, if its carbon can also become graphite with no barrier, which may be too easy, the precursor alone first goes on depositing at 500 °C in rev-vdW-DF2. Only bare C atoms and chains become graphite, so any other fragments can jam the face, and delay that by over 100 K. Each functional takes free Ni(tmeda)Cl2 at its own lowest spin, with 0 unpaired electrons in rev-vdW-DF2, but 2 in r²SCAN+rVV10 and 2 in RPBE. On the face they all began from rev-vdW-DF2's spin, so one that favours another may bind it too weakly, by up to several tenths of an eV.", "rev-vdW-DF2": 773.0, "optB88-vdW": 823.0, "RPBE": 623.0}, {"member": "NiCl2", "note": "For this halide the functionals may err downhill. rev-vdW-DF2's enthalpy of NiCl2(g) → Ni(s) + Cl2(g) at 25 °C is 0.29 eV, 63% under CCSD(T)'s 0.78 (which uses the metal's measured sublimation), and optB88-vdW's is near it. So their growth, above all by the precursor alone, may be false or begin too cold. In rev-vdW-DF2 NiCl2's dose is over 10,000 times its vapour pressure at 50 to 275 °C, so it would probably just condense there. The model doesn't let it, so any growth there may be false.", "rev-vdW-DF2": 598.0, "r²SCAN+rVV10": 923.0, "optB88-vdW": 623.0, "RPBE": 923.0}, {"member": "NiCp(NO)", "note": "With shared crowding, 823 K. With no Hubbard U, rev-vdW-DF2 forms NiO from its elements with a static energy of -1.50 eV, 40% less in size than r²SCAN+rVV10's -2.51, so it may miss an oxide. The precursor's carbon has no sink in the model's main runs, so any that stays shuts the face, and limits the growth by assumption. A lack of deposition by the precursor alone, or a window's upper end, is therefore no sign that it's stable. In the other limit, if its carbon can also become graphite with no barrier, which may be too easy, the precursor alone first goes on depositing at 300 °C in rev-vdW-DF2. Only bare C atoms and chains become graphite, so any other fragments can jam the face, and delay that by over 100 K.", "rev-vdW-DF2": 798.0, "r²SCAN+rVV10": 773.0, "optB88-vdW": 798.0, "RPBE": 673.0}, {"member": "NiCp2", "note": "No temperature can be given in rev-vdW-DF2, r²SCAN+rVV10, optB88-vdW and RPBE. The precursor's carbon has no sink in the model's main runs, so any that stays shuts the face, and limits the growth by assumption. A lack of deposition by the precursor alone, or a window's upper end, is therefore no sign that it's stable. In the other limit, if its carbon can also become graphite with no barrier, which may be too easy, the precursor alone first goes on depositing at 275 °C in rev-vdW-DF2. Only bare C atoms and chains become graphite, so any other fragments can jam the face, and delay that by over 100 K."}], "agreement": {"margin": 25.0, "all methods but RPBE": {"on_each_member's_sign": {"agree": 7, "disagree": 0}, "on_each_pair's_order": {"agree": 15, "disagree": 2, "too_close_to_tell": 4}}, "all methods": {"on_each_member's_sign": {"agree": 7, "disagree": 0}, "on_each_pair's_order": {"agree": 14, "disagree": 3, "too_close_to_tell": 4}}, "optB88-vdW against rev-vdW-DF2": {"on_each_member's_sign": {"agree": 7, "disagree": 0}, "on_each_pair's_order": {"agree": 17, "disagree": 0, "too_close_to_tell": 4}, "mean_difference": 3.57, "mean_absolute_difference_as_percent_of_the_mean_size": 2.9, "mean_absolute_difference_in_changes_between_members_as_percent_of_their_mean_size": 13.5}, "r²SCAN+rVV10 against rev-vdW-DF2": {"on_each_member's_sign": {"agree": 5, "disagree": 0}, "on_each_pair's_order": {"agree": 7, "disagree": 2, "too_close_to_tell": 1}, "mean_difference": 85.0, "mean_absolute_difference_as_percent_of_the_mean_size": 15.5, "mean_absolute_difference_in_changes_between_members_as_percent_of_their_mean_size": 62.0}, "RPBE against rev-vdW-DF2": {"on_each_member's_sign": {"agree": 4, "disagree": 0}, "on_each_pair's_order": {"agree": 3, "disagree": 2, "too_close_to_tell": 1}, "mean_difference": 6.25, "mean_absolute_difference_as_percent_of_the_mean_size": 24.8, "mean_absolute_difference_in_changes_between_members_as_percent_of_their_mean_size": 100.0}}}, {"quantity": "the lowest temperature at which one dose of the precursor by itself leaves a C atom a nm² in broken ligands, in K", "methods_and_checks": ["Our own mean-field simulations of thermal ALD on one face of the film, every 25 °C from 50 to 650 °C, with rate constants from plane-wave DFT: rev-vdW-DF2's structures and vibrations, and each functional's single points. Doses are 10 Pa of the precursor for 2 s and 100 Pa of each co-reactant for 10 s. optB88-vdW is close kin to rev-vdW-DF2, and RPBE has no dispersion, which can give a molecule a false barrier to landing. The model has only the film's own surface and buries free carbon only where a quantity says so, so it can miss the decomposition that ends a real window. It assumes that by-products never return, so that an uphill cycle can run, that a dose of Si or B limits itself, and that just one layer of a compound film can react in a cycle, and mixes freely. It also assumes that H and a co-reactant's own species don't crowd the precursor's, though in DFT's layers they do. Many windows rest on that, so a note gives rev-vdW-DF2's value with shared crowding where it differs. Each cycle has its own list of steps, whose choice can change a carbon-bearing precursor's growth hundreds of times, and decide whether there is any. A full layer can jam, since a step's products need their whole size in it, which can give a false lack of growth. Growth can be very sensitive to those sizes: making one residue 7% smaller cut one cycle's a hundredfold, and giving fragments that differ only in H their own sizes, in place of one, moved some onsets by over 200 K, in several functionals alike. Growth counts as the film's where it's near its composition, the precursor doesn't go on depositing with its residues, and no one foreign solid stays favoured, with over one atom a nm² of its foreign elements on the face, through all the doses (in unlimited growth, the precursor's) of the last cycle, or of most of the last ones where they swing. One usually is after some dose, so a real film may be impure. Growth doesn't count as self-limited where a longer dose of the precursor, or of a co-reactant with Al or Zn, was found to raise the deposit steeply, to several layers. All four functionals put every checked deposition from a halide, a carbonyl or RuO4 too far uphill, by about half of its enthalpy's mean size, so a lack of growth, or etching, may be false even where they agree. This model missed our pass mark against published processes (70% of each outcome right, and temperatures within 50 K, better than guessing their median and 75% in order). So did an earlier version, whose cases guided its changes. It ran at its own doses, on flat faces, and is fitted to no case, but wasn't built blind to any. Growth counted, self-limited or not, at any temperature that the paper tried, unless one foreign solid stayed favoured. The figures are rev-vdW-DF2's. Its new cases are too few for a pass. Of 6 processes that grew the metal, it grew it in 3, but all of those are just old cases with one more dose. In 6 that grew an oxide or a nitride, it grew no metal, but nothing else either. For 7 precursors, its temperatures of decomposition were a mean 219 K from the published ones (42% of the absolute temperature; +162 K with its sign), or 120 K (23%; +40 K) if their carbon can become graphite, against 85 K for guessing their median. Many of the published ones are only upper bounds, and one is disputed. On the old cases, which are no test of the changes, it grew the metal in 19 of the 24 that did (RPBE in 4, and rev-vdW-DF2 in 2 if every adsorbate crowds every other), and wrongly in 3 of the 11 that didn't. It was off by 78 K (16%; +58 K) in 18 lowest reported temperatures of growth, against 47 K for guessing, and by 267 K (50%; +255 K) in 8 of decomposition, or 126 K (24%; +37 K) with graphite, against 86 K. Temperatures outside 50 to 650 °C count as those ends, and without graphite 9 of the 15 precursors didn't decompose below 650 °C. Most of the processes that grew the metal burn the ligands of Ru, Rh or Ir, and none confirms the model's growth from a chloride, or of a silicide or an aluminide. The model also missed our pass mark on published processes for Co, Cu, Ni, Pt, W and four nitrides, with no silicide or aluminide among them. They were listed beforehand, but the model was then changed after runs on closely related cycles, and a few weren't calculated. In rev-vdW-DF2 it grew the metal in 13 of 15 that did (7 if every adsorbate crowds every other, and 4 in RPBE), though two of those were only a Cu precursor's own decomposition. The count stayed at 13 until more of nitrogen's steps were added, which made it 14, but that came after these results had been seen, so the gain is no test. It grew the metal in just 2 of 12 more that had been set aside as poorer tests. It grew a conducting nitride in 2 of 10 that did, and only from 450 °C. Of 28 that gave an oxide, another nitride or nothing, it wrongly grew the conductor in 11 (4 with that crowding), and nothing in 14. With O₂ or O₃ as the only co-reactant, all 12 processes of Co, Cu, Ni and W really gave oxides, but it gave the metal in 7. It was off by a mean 122 K (23% of the absolute temperature; +89 K with its sign) in 11 lowest reported temperatures of growth, most of all on the nitrides, against 79 K for guessing their median. In 11 temperatures of decomposition, many only bounds and none on Cu or Ni, it was off by 264 K (51%; +264 K), or 135 K (26%; +84 K) with graphite, against 66 K. Those figures count as 650 °C the 2 that didn't grow below that, and the 7 that didn't decompose (1 with graphite)."], "members": [{"member": "Ni(CH2CHCH2)2", "note": "Perhaps lower in rev-vdW-DF2, r²SCAN+rVV10 and optB88-vdW. The precursor's carbon has no sink in the model's main runs, so any that stays shuts the face, and limits the growth by assumption. A lack of deposition by the precursor alone, or a window's upper end, is therefore no sign that it's stable. In the other limit, if its carbon can also become graphite with no barrier, which may be too easy, the precursor alone first goes on depositing at 150 °C in rev-vdW-DF2. Only bare C atoms and chains become graphite, so any other fragments can jam the face, and delay that by over 100 K.", "rev-vdW-DF2": 323.0, "r²SCAN+rVV10": 323.0, "optB88-vdW": 323.0, "RPBE": 923.0}, {"member": "Ni(CH2CHCH2)Cp", "note": "None up to 923 K in RPBE. Perhaps lower in rev-vdW-DF2, r²SCAN+rVV10 and optB88-vdW. The precursor's carbon has no sink in the model's main runs, so any that stays shuts the face, and limits the growth by assumption. A lack of deposition by the precursor alone, or a window's upper end, is therefore no sign that it's stable. In the other limit, if its carbon can also become graphite with no barrier, which may be too easy, the precursor alone first goes on depositing at 300 °C in rev-vdW-DF2. Only bare C atoms and chains become graphite, so any other fragments can jam the face, and delay that by over 100 K.", "rev-vdW-DF2": 323.0, "r²SCAN+rVV10": 323.0, "optB88-vdW": 323.0}, {"member": "Ni(CO)4", "note": "None up to 923 K in rev-vdW-DF2, r²SCAN+rVV10, optB88-vdW and RPBE. With no Hubbard U, rev-vdW-DF2 forms NiO from its elements with a static energy of -1.50 eV, 40% less in size than r²SCAN+rVV10's -2.51, so it may miss an oxide. The precursor's carbon has no sink in the model's main runs, so any that stays shuts the face, and limits the growth by assumption. A lack of deposition by the precursor alone, or a window's upper end, is therefore no sign that it's stable. In the other limit, if its carbon can also become graphite with no barrier, which may be too easy, the precursor alone first goes on depositing at 75 °C in rev-vdW-DF2. Only bare C atoms and chains become graphite, so any other fragments can jam the face, and delay that by over 100 K."}, {"member": "Ni(EtCp)2", "note": "None up to 923 K in RPBE. Perhaps lower in rev-vdW-DF2, r²SCAN+rVV10 and optB88-vdW. The precursor's carbon has no sink in the model's main runs, so any that stays shuts the face, and limits the growth by assumption. A lack of deposition by the precursor alone, or a window's upper end, is therefore no sign that it's stable. In the other limit, if its carbon can also become graphite with no barrier, which may be too easy, the precursor alone first goes on depositing at 350 °C in rev-vdW-DF2. Only bare C atoms and chains become graphite, so any other fragments can jam the face, and delay that by over 100 K.", "rev-vdW-DF2": 323.0, "r²SCAN+rVV10": 323.0, "optB88-vdW": 323.0}, {"member": "Ni(Me-amd)2", "note": "None up to 923 K in RPBE. Perhaps lower in rev-vdW-DF2, r²SCAN+rVV10 and optB88-vdW. The precursor's carbon has no sink in the model's main runs, so any that stays shuts the face, and limits the growth by assumption. A lack of deposition by the precursor alone, or a window's upper end, is therefore no sign that it's stable. In the other limit, if its carbon can also become graphite with no barrier, which may be too easy, the precursor alone first goes on depositing at 300 °C in rev-vdW-DF2. Only bare C atoms and chains become graphite, so any other fragments can jam the face, and delay that by over 100 K.", "rev-vdW-DF2": 323.0, "r²SCAN+rVV10": 323.0, "optB88-vdW": 323.0}, {"member": "Ni(acac)2", "note": "None up to 923 K in RPBE. Perhaps lower in rev-vdW-DF2, r²SCAN+rVV10 and optB88-vdW. With no Hubbard U, rev-vdW-DF2 forms NiO from its elements with a static energy of -1.50 eV, 40% less in size than r²SCAN+rVV10's -2.51, so it may miss an oxide. The precursor's carbon has no sink in the model's main runs, so any that stays shuts the face, and limits the growth by assumption. A lack of deposition by the precursor alone, or a window's upper end, is therefore no sign that it's stable. In the other limit, if its carbon can also become graphite with no barrier, which may be too easy, the precursor alone first goes on depositing at 225 °C in rev-vdW-DF2. Only bare C atoms and chains become graphite, so any other fragments can jam the face, and delay that by over 100 K.", "rev-vdW-DF2": 323.0, "r²SCAN+rVV10": 323.0, "optB88-vdW": 323.0}, {"member": "Ni(dmap)2", "note": "None up to 923 K in RPBE. Perhaps lower in rev-vdW-DF2, r²SCAN+rVV10 and optB88-vdW. With no Hubbard U, rev-vdW-DF2 forms NiO from its elements with a static energy of -1.50 eV, 40% less in size than r²SCAN+rVV10's -2.51, so it may miss an oxide. The precursor's carbon has no sink in the model's main runs, so any that stays shuts the face, and limits the growth by assumption. A lack of deposition by the precursor alone, or a window's upper end, is therefore no sign that it's stable. In the other limit, if its carbon can also become graphite with no barrier, which may be too easy, the precursor alone first goes on depositing at 150 °C in rev-vdW-DF2. Only bare C atoms and chains become graphite, so any other fragments can jam the face, and delay that by over 100 K.", "rev-vdW-DF2": 323.0, "r²SCAN+rVV10": 323.0, "optB88-vdW": 323.0}, {"member": "Ni(iPr-dad)2", "note": "None up to 923 K in RPBE. Perhaps lower in rev-vdW-DF2, r²SCAN+rVV10 and optB88-vdW. The precursor's carbon has no sink in the model's main runs, so any that stays shuts the face, and limits the growth by assumption. A lack of deposition by the precursor alone, or a window's upper end, is therefore no sign that it's stable. In the other limit, if its carbon can also become graphite with no barrier, which may be too easy, the precursor alone first goes on depositing at 200 °C in rev-vdW-DF2. Only bare C atoms and chains become graphite, so any other fragments can jam the face, and delay that by over 100 K.", "rev-vdW-DF2": 323.0, "r²SCAN+rVV10": 323.0, "optB88-vdW": 323.0}, {"member": "Ni(tmeda)Cl2", "note": "With shared crowding, 723 K. The precursor's carbon has no sink in the model's main runs, so any that stays shuts the face, and limits the growth by assumption. A lack of deposition by the precursor alone, or a window's upper end, is therefore no sign that it's stable. In the other limit, if its carbon can also become graphite with no barrier, which may be too easy, the precursor alone first goes on depositing at 500 °C in rev-vdW-DF2. Only bare C atoms and chains become graphite, so any other fragments can jam the face, and delay that by over 100 K. Each functional takes free Ni(tmeda)Cl2 at its own lowest spin, with 0 unpaired electrons in rev-vdW-DF2, but 2 in r²SCAN+rVV10 and 2 in RPBE. On the face they all began from rev-vdW-DF2's spin, so one that favours another may bind it too weakly, by up to several tenths of an eV.", "rev-vdW-DF2": 698.0, "r²SCAN+rVV10": 773.0, "optB88-vdW": 748.0, "RPBE": 423.0}, {"member": "NiCp(NO)", "note": "Perhaps lower in rev-vdW-DF2, r²SCAN+rVV10 and optB88-vdW. With no Hubbard U, rev-vdW-DF2 forms NiO from its elements with a static energy of -1.50 eV, 40% less in size than r²SCAN+rVV10's -2.51, so it may miss an oxide. The precursor's carbon has no sink in the model's main runs, so any that stays shuts the face, and limits the growth by assumption. A lack of deposition by the precursor alone, or a window's upper end, is therefore no sign that it's stable. In the other limit, if its carbon can also become graphite with no barrier, which may be too easy, the precursor alone first goes on depositing at 300 °C in rev-vdW-DF2. Only bare C atoms and chains become graphite, so any other fragments can jam the face, and delay that by over 100 K.", "rev-vdW-DF2": 323.0, "r²SCAN+rVV10": 323.0, "optB88-vdW": 323.0, "RPBE": 448.0}, {"member": "NiCp2", "note": "None up to 923 K in RPBE. Perhaps lower in rev-vdW-DF2, r²SCAN+rVV10 and optB88-vdW. With shared crowding, 348 K. The precursor's carbon has no sink in the model's main runs, so any that stays shuts the face, and limits the growth by assumption. A lack of deposition by the precursor alone, or a window's upper end, is therefore no sign that it's stable. In the other limit, if its carbon can also become graphite with no barrier, which may be too easy, the precursor alone first goes on depositing at 275 °C in rev-vdW-DF2. Only bare C atoms and chains become graphite, so any other fragments can jam the face, and delay that by over 100 K.", "rev-vdW-DF2": 323.0, "r²SCAN+rVV10": 323.0, "optB88-vdW": 323.0}], "agreement": {"margin": 25.0, "all methods but RPBE": {"on_each_member's_sign": {"agree": 10, "disagree": 0}, "on_each_pair's_order": {"agree": 9, "disagree": 0, "too_close_to_tell": 36}}, "all methods": {"on_each_member's_sign": {"agree": 10, "disagree": 0}, "on_each_pair's_order": {"agree": 7, "disagree": 1, "too_close_to_tell": 37}}, "r²SCAN+rVV10 against rev-vdW-DF2": {"on_each_member's_sign": {"agree": 10, "disagree": 0}, "on_each_pair's_order": {"agree": 9, "disagree": 0, "too_close_to_tell": 36}, "mean_difference": 7.5, "mean_absolute_difference_as_percent_of_the_mean_size": 2.1, "mean_absolute_difference_in_changes_between_members_as_percent_of_their_mean_size": 20.0}, "optB88-vdW against rev-vdW-DF2": {"on_each_member's_sign": {"agree": 10, "disagree": 0}, "on_each_pair's_order": {"agree": 9, "disagree": 0, "too_close_to_tell": 36}, "mean_difference": 5.0, "mean_absolute_difference_as_percent_of_the_mean_size": 1.4, "mean_absolute_difference_in_changes_between_members_as_percent_of_their_mean_size": 13.3}, "RPBE against rev-vdW-DF2": {"on_each_member's_sign": {"agree": 3, "disagree": 0}, "on_each_pair's_order": {"agree": 0, "disagree": 1, "too_close_to_tell": 2}, "mean_difference": 150.0, "mean_absolute_difference_as_percent_of_the_mean_size": 74.4, "mean_absolute_difference_in_changes_between_members_as_percent_of_their_mean_size": 233.3}}}, {"quantity": "the lowest temperature at which the precursor by itself goes on depositing if its carbon can also become graphite with no barrier, in K", "methods_and_checks": ["Our own mean-field simulations of thermal ALD on one face of the film, every 25 °C from 50 to 650 °C, with rate constants from plane-wave DFT: rev-vdW-DF2's structures and vibrations, and each functional's single points. Doses are 10 Pa of the precursor for 2 s and 100 Pa of each co-reactant for 10 s. optB88-vdW is close kin to rev-vdW-DF2, and RPBE has no dispersion, which can give a molecule a false barrier to landing. The model has only the film's own surface and buries free carbon only where a quantity says so, so it can miss the decomposition that ends a real window. It assumes that by-products never return, so that an uphill cycle can run, that a dose of Si or B limits itself, and that just one layer of a compound film can react in a cycle, and mixes freely. It also assumes that H and a co-reactant's own species don't crowd the precursor's, though in DFT's layers they do. Many windows rest on that, so a note gives rev-vdW-DF2's value with shared crowding where it differs. Each cycle has its own list of steps, whose choice can change a carbon-bearing precursor's growth hundreds of times, and decide whether there is any. A full layer can jam, since a step's products need their whole size in it, which can give a false lack of growth. Growth can be very sensitive to those sizes: making one residue 7% smaller cut one cycle's a hundredfold, and giving fragments that differ only in H their own sizes, in place of one, moved some onsets by over 200 K, in several functionals alike. Growth counts as the film's where it's near its composition, the precursor doesn't go on depositing with its residues, and no one foreign solid stays favoured, with over one atom a nm² of its foreign elements on the face, through all the doses (in unlimited growth, the precursor's) of the last cycle, or of most of the last ones where they swing. One usually is after some dose, so a real film may be impure. Growth doesn't count as self-limited where a longer dose of the precursor, or of a co-reactant with Al or Zn, was found to raise the deposit steeply, to several layers. All four functionals put every checked deposition from a halide, a carbonyl or RuO4 too far uphill, by about half of its enthalpy's mean size, so a lack of growth, or etching, may be false even where they agree. This model missed our pass mark against published processes (70% of each outcome right, and temperatures within 50 K, better than guessing their median and 75% in order). So did an earlier version, whose cases guided its changes. It ran at its own doses, on flat faces, and is fitted to no case, but wasn't built blind to any. Growth counted, self-limited or not, at any temperature that the paper tried, unless one foreign solid stayed favoured. The figures are rev-vdW-DF2's. Its new cases are too few for a pass. Of 6 processes that grew the metal, it grew it in 3, but all of those are just old cases with one more dose. In 6 that grew an oxide or a nitride, it grew no metal, but nothing else either. For 7 precursors, its temperatures of decomposition were a mean 219 K from the published ones (42% of the absolute temperature; +162 K with its sign), or 120 K (23%; +40 K) if their carbon can become graphite, against 85 K for guessing their median. Many of the published ones are only upper bounds, and one is disputed. On the old cases, which are no test of the changes, it grew the metal in 19 of the 24 that did (RPBE in 4, and rev-vdW-DF2 in 2 if every adsorbate crowds every other), and wrongly in 3 of the 11 that didn't. It was off by 78 K (16%; +58 K) in 18 lowest reported temperatures of growth, against 47 K for guessing, and by 267 K (50%; +255 K) in 8 of decomposition, or 126 K (24%; +37 K) with graphite, against 86 K. Temperatures outside 50 to 650 °C count as those ends, and without graphite 9 of the 15 precursors didn't decompose below 650 °C. Most of the processes that grew the metal burn the ligands of Ru, Rh or Ir, and none confirms the model's growth from a chloride, or of a silicide or an aluminide. The model also missed our pass mark on published processes for Co, Cu, Ni, Pt, W and four nitrides, with no silicide or aluminide among them. They were listed beforehand, but the model was then changed after runs on closely related cycles, and a few weren't calculated. In rev-vdW-DF2 it grew the metal in 13 of 15 that did (7 if every adsorbate crowds every other, and 4 in RPBE), though two of those were only a Cu precursor's own decomposition. The count stayed at 13 until more of nitrogen's steps were added, which made it 14, but that came after these results had been seen, so the gain is no test. It grew the metal in just 2 of 12 more that had been set aside as poorer tests. It grew a conducting nitride in 2 of 10 that did, and only from 450 °C. Of 28 that gave an oxide, another nitride or nothing, it wrongly grew the conductor in 11 (4 with that crowding), and nothing in 14. With O₂ or O₃ as the only co-reactant, all 12 processes of Co, Cu, Ni and W really gave oxides, but it gave the metal in 7. It was off by a mean 122 K (23% of the absolute temperature; +89 K with its sign) in 11 lowest reported temperatures of growth, most of all on the nitrides, against 79 K for guessing their median. In 11 temperatures of decomposition, many only bounds and none on Cu or Ni, it was off by 264 K (51%; +264 K), or 135 K (26%; +84 K) with graphite, against 66 K. Those figures count as 650 °C the 2 that didn't grow below that, and the 7 that didn't decompose (1 with graphite)."], "members": [{"member": "Ni(CH2CHCH2)2", "note": "With shared crowding, 448 K. The precursor's carbon has no sink in the model's main runs, so any that stays shuts the face, and limits the growth by assumption. A lack of deposition by the precursor alone, or a window's upper end, is therefore no sign that it's stable. In the other limit, if its carbon can also become graphite with no barrier, which may be too easy, the precursor alone first goes on depositing at 150 °C in rev-vdW-DF2. Only bare C atoms and chains become graphite, so any other fragments can jam the face, and delay that by over 100 K.", "rev-vdW-DF2": 423.0, "r²SCAN+rVV10": 423.0, "optB88-vdW": 423.0, "RPBE": 848.0}, {"member": "Ni(CH2CHCH2)Cp", "note": "No temperature can be given in RPBE. With shared crowding, 598 K. The precursor's carbon has no sink in the model's main runs, so any that stays shuts the face, and limits the growth by assumption. A lack of deposition by the precursor alone, or a window's upper end, is therefore no sign that it's stable. In the other limit, if its carbon can also become graphite with no barrier, which may be too easy, the precursor alone first goes on depositing at 300 °C in rev-vdW-DF2. Only bare C atoms and chains become graphite, so any other fragments can jam the face, and delay that by over 100 K.", "rev-vdW-DF2": 573.0, "r²SCAN+rVV10": 523.0, "optB88-vdW": 573.0}, {"member": "Ni(CO)4", "note": "Perhaps lower in RPBE. With no Hubbard U, rev-vdW-DF2 forms NiO from its elements with a static energy of -1.50 eV, 40% less in size than r²SCAN+rVV10's -2.51, so it may miss an oxide. The precursor's carbon has no sink in the model's main runs, so any that stays shuts the face, and limits the growth by assumption. A lack of deposition by the precursor alone, or a window's upper end, is therefore no sign that it's stable. In the other limit, if its carbon can also become graphite with no barrier, which may be too easy, the precursor alone first goes on depositing at 75 °C in rev-vdW-DF2. Only bare C atoms and chains become graphite, so any other fragments can jam the face, and delay that by over 100 K.", "rev-vdW-DF2": 348.0, "r²SCAN+rVV10": 348.0, "optB88-vdW": 348.0, "RPBE": 323.0}, {"member": "Ni(EtCp)2", "note": "No temperature can be given in RPBE. The precursor's carbon has no sink in the model's main runs, so any that stays shuts the face, and limits the growth by assumption. A lack of deposition by the precursor alone, or a window's upper end, is therefore no sign that it's stable. In the other limit, if its carbon can also become graphite with no barrier, which may be too easy, the precursor alone first goes on depositing at 350 °C in rev-vdW-DF2. Only bare C atoms and chains become graphite, so any other fragments can jam the face, and delay that by over 100 K.", "rev-vdW-DF2": 623.0, "r²SCAN+rVV10": 598.0, "optB88-vdW": 623.0}, {"member": "Ni(Me-amd)2", "note": "No temperature can be given in RPBE. The precursor's carbon has no sink in the model's main runs, so any that stays shuts the face, and limits the growth by assumption. A lack of deposition by the precursor alone, or a window's upper end, is therefore no sign that it's stable. In the other limit, if its carbon can also become graphite with no barrier, which may be too easy, the precursor alone first goes on depositing at 300 °C in rev-vdW-DF2. Only bare C atoms and chains become graphite, so any other fragments can jam the face, and delay that by over 100 K.", "rev-vdW-DF2": 573.0, "r²SCAN+rVV10": 573.0, "optB88-vdW": 573.0}, {"member": "Ni(acac)2", "note": "No temperature can be given in RPBE. With no Hubbard U, rev-vdW-DF2 forms NiO from its elements with a static energy of -1.50 eV, 40% less in size than r²SCAN+rVV10's -2.51, so it may miss an oxide. The precursor's carbon has no sink in the model's main runs, so any that stays shuts the face, and limits the growth by assumption. A lack of deposition by the precursor alone, or a window's upper end, is therefore no sign that it's stable. In the other limit, if its carbon can also become graphite with no barrier, which may be too easy, the precursor alone first goes on depositing at 225 °C in rev-vdW-DF2. Only bare C atoms and chains become graphite, so any other fragments can jam the face, and delay that by over 100 K.", "rev-vdW-DF2": 498.0, "r²SCAN+rVV10": 473.0, "optB88-vdW": 473.0}, {"member": "Ni(dmap)2", "note": "No temperature can be given in RPBE. With shared crowding, 448 K. With no Hubbard U, rev-vdW-DF2 forms NiO from its elements with a static energy of -1.50 eV, 40% less in size than r²SCAN+rVV10's -2.51, so it may miss an oxide. The precursor's carbon has no sink in the model's main runs, so any that stays shuts the face, and limits the growth by assumption. A lack of deposition by the precursor alone, or a window's upper end, is therefore no sign that it's stable. In the other limit, if its carbon can also become graphite with no barrier, which may be too easy, the precursor alone first goes on depositing at 150 °C in rev-vdW-DF2. Only bare C atoms and chains become graphite, so any other fragments can jam the face, and delay that by over 100 K.", "rev-vdW-DF2": 423.0, "r²SCAN+rVV10": 448.0, "optB88-vdW": 423.0}, {"member": "Ni(iPr-dad)2", "note": "No temperature can be given in RPBE. With shared crowding, 498 K. The precursor's carbon has no sink in the model's main runs, so any that stays shuts the face, and limits the growth by assumption. A lack of deposition by the precursor alone, or a window's upper end, is therefore no sign that it's stable. In the other limit, if its carbon can also become graphite with no barrier, which may be too easy, the precursor alone first goes on depositing at 200 °C in rev-vdW-DF2. Only bare C atoms and chains become graphite, so any other fragments can jam the face, and delay that by over 100 K.", "rev-vdW-DF2": 473.0, "r²SCAN+rVV10": 498.0, "optB88-vdW": 498.0}, {"member": "Ni(tmeda)Cl2", "note": "With shared crowding, 798 K. The precursor's carbon has no sink in the model's main runs, so any that stays shuts the face, and limits the growth by assumption. A lack of deposition by the precursor alone, or a window's upper end, is therefore no sign that it's stable. In the other limit, if its carbon can also become graphite with no barrier, which may be too easy, the precursor alone first goes on depositing at 500 °C in rev-vdW-DF2. Only bare C atoms and chains become graphite, so any other fragments can jam the face, and delay that by over 100 K. Each functional takes free Ni(tmeda)Cl2 at its own lowest spin, with 0 unpaired electrons in rev-vdW-DF2, but 2 in r²SCAN+rVV10 and 2 in RPBE. On the face they all began from rev-vdW-DF2's spin, so one that favours another may bind it too weakly, by up to several tenths of an eV.", "rev-vdW-DF2": 773.0, "r²SCAN+rVV10": 898.0, "optB88-vdW": 773.0, "RPBE": 598.0}, {"member": "NiCp(NO)", "note": "With shared crowding, 598 K. With no Hubbard U, rev-vdW-DF2 forms NiO from its elements with a static energy of -1.50 eV, 40% less in size than r²SCAN+rVV10's -2.51, so it may miss an oxide. The precursor's carbon has no sink in the model's main runs, so any that stays shuts the face, and limits the growth by assumption. A lack of deposition by the precursor alone, or a window's upper end, is therefore no sign that it's stable. In the other limit, if its carbon can also become graphite with no barrier, which may be too easy, the precursor alone first goes on depositing at 300 °C in rev-vdW-DF2. Only bare C atoms and chains become graphite, so any other fragments can jam the face, and delay that by over 100 K.", "rev-vdW-DF2": 573.0, "r²SCAN+rVV10": 548.0, "optB88-vdW": 598.0, "RPBE": 573.0}, {"member": "NiCp2", "note": "No temperature can be given in RPBE. With shared crowding, 573 K. The precursor's carbon has no sink in the model's main runs, so any that stays shuts the face, and limits the growth by assumption. A lack of deposition by the precursor alone, or a window's upper end, is therefore no sign that it's stable. In the other limit, if its carbon can also become graphite with no barrier, which may be too easy, the precursor alone first goes on depositing at 275 °C in rev-vdW-DF2. Only bare C atoms and chains become graphite, so any other fragments can jam the face, and delay that by over 100 K.", "rev-vdW-DF2": 548.0, "r²SCAN+rVV10": 523.0, "optB88-vdW": 548.0}], "agreement": {"margin": 25.0, "all methods but RPBE": {"on_each_member's_sign": {"agree": 11, "disagree": 0}, "on_each_pair's_order": {"agree": 42, "disagree": 0, "too_close_to_tell": 13}}, "all methods": {"on_each_member's_sign": {"agree": 11, "disagree": 0}, "on_each_pair's_order": {"agree": 39, "disagree": 2, "too_close_to_tell": 14}}, "r²SCAN+rVV10 against rev-vdW-DF2": {"on_each_member's_sign": {"agree": 11, "disagree": 0}, "on_each_pair's_order": {"agree": 43, "disagree": 0, "too_close_to_tell": 12}, "mean_difference": 2.27, "mean_absolute_difference_as_percent_of_the_mean_size": 5.6, "mean_absolute_difference_in_changes_between_members_as_percent_of_their_mean_size": 35.6}, "optB88-vdW against rev-vdW-DF2": {"on_each_member's_sign": {"agree": 11, "disagree": 0}, "on_each_pair's_order": {"agree": 46, "disagree": 0, "too_close_to_tell": 9}, "mean_difference": 2.27, "mean_absolute_difference_as_percent_of_the_mean_size": 1.3, "mean_absolute_difference_in_changes_between_members_as_percent_of_their_mean_size": 9.6}, "RPBE against rev-vdW-DF2": {"on_each_member's_sign": {"agree": 4, "disagree": 0}, "on_each_pair's_order": {"agree": 3, "disagree": 2, "too_close_to_tell": 1}, "mean_difference": 56.2, "mean_absolute_difference_as_percent_of_the_mean_size": 29.5, "mean_absolute_difference_in_changes_between_members_as_percent_of_their_mean_size": 128.1}}}, {"quantity": "the width of the film's window of self-limited growth up to 400 °C, in K (25 for each temperature in it)", "methods_and_checks": ["Our own mean-field simulations of thermal ALD on one face of the film, every 25 °C from 50 to 650 °C, with rate constants from plane-wave DFT: rev-vdW-DF2's structures and vibrations, and each functional's single points. Doses are 10 Pa of the precursor for 2 s and 100 Pa of each co-reactant for 10 s. optB88-vdW is close kin to rev-vdW-DF2, and RPBE has no dispersion, which can give a molecule a false barrier to landing. The model has only the film's own surface and buries free carbon only where a quantity says so, so it can miss the decomposition that ends a real window. It assumes that by-products never return, so that an uphill cycle can run, that a dose of Si or B limits itself, and that just one layer of a compound film can react in a cycle, and mixes freely. It also assumes that H and a co-reactant's own species don't crowd the precursor's, though in DFT's layers they do. Many windows rest on that, so a note gives rev-vdW-DF2's value with shared crowding where it differs. Each cycle has its own list of steps, whose choice can change a carbon-bearing precursor's growth hundreds of times, and decide whether there is any. A full layer can jam, since a step's products need their whole size in it, which can give a false lack of growth. Growth can be very sensitive to those sizes: making one residue 7% smaller cut one cycle's a hundredfold, and giving fragments that differ only in H their own sizes, in place of one, moved some onsets by over 200 K, in several functionals alike. Growth counts as the film's where it's near its composition, the precursor doesn't go on depositing with its residues, and no one foreign solid stays favoured, with over one atom a nm² of its foreign elements on the face, through all the doses (in unlimited growth, the precursor's) of the last cycle, or of most of the last ones where they swing. One usually is after some dose, so a real film may be impure. Growth doesn't count as self-limited where a longer dose of the precursor, or of a co-reactant with Al or Zn, was found to raise the deposit steeply, to several layers. All four functionals put every checked deposition from a halide, a carbonyl or RuO4 too far uphill, by about half of its enthalpy's mean size, so a lack of growth, or etching, may be false even where they agree. This model missed our pass mark against published processes (70% of each outcome right, and temperatures within 50 K, better than guessing their median and 75% in order). So did an earlier version, whose cases guided its changes. It ran at its own doses, on flat faces, and is fitted to no case, but wasn't built blind to any. Growth counted, self-limited or not, at any temperature that the paper tried, unless one foreign solid stayed favoured. The figures are rev-vdW-DF2's. Its new cases are too few for a pass. Of 6 processes that grew the metal, it grew it in 3, but all of those are just old cases with one more dose. In 6 that grew an oxide or a nitride, it grew no metal, but nothing else either. For 7 precursors, its temperatures of decomposition were a mean 219 K from the published ones (42% of the absolute temperature; +162 K with its sign), or 120 K (23%; +40 K) if their carbon can become graphite, against 85 K for guessing their median. Many of the published ones are only upper bounds, and one is disputed. On the old cases, which are no test of the changes, it grew the metal in 19 of the 24 that did (RPBE in 4, and rev-vdW-DF2 in 2 if every adsorbate crowds every other), and wrongly in 3 of the 11 that didn't. It was off by 78 K (16%; +58 K) in 18 lowest reported temperatures of growth, against 47 K for guessing, and by 267 K (50%; +255 K) in 8 of decomposition, or 126 K (24%; +37 K) with graphite, against 86 K. Temperatures outside 50 to 650 °C count as those ends, and without graphite 9 of the 15 precursors didn't decompose below 650 °C. Most of the processes that grew the metal burn the ligands of Ru, Rh or Ir, and none confirms the model's growth from a chloride, or of a silicide or an aluminide. The model also missed our pass mark on published processes for Co, Cu, Ni, Pt, W and four nitrides, with no silicide or aluminide among them. They were listed beforehand, but the model was then changed after runs on closely related cycles, and a few weren't calculated. In rev-vdW-DF2 it grew the metal in 13 of 15 that did (7 if every adsorbate crowds every other, and 4 in RPBE), though two of those were only a Cu precursor's own decomposition. The count stayed at 13 until more of nitrogen's steps were added, which made it 14, but that came after these results had been seen, so the gain is no test. It grew the metal in just 2 of 12 more that had been set aside as poorer tests. It grew a conducting nitride in 2 of 10 that did, and only from 450 °C. Of 28 that gave an oxide, another nitride or nothing, it wrongly grew the conductor in 11 (4 with that crowding), and nothing in 14. With O₂ or O₃ as the only co-reactant, all 12 processes of Co, Cu, Ni and W really gave oxides, but it gave the metal in 7. It was off by a mean 122 K (23% of the absolute temperature; +89 K with its sign) in 11 lowest reported temperatures of growth, most of all on the nitrides, against 79 K for guessing their median. In 11 temperatures of decomposition, many only bounds and none on Cu or Ni, it was off by 264 K (51%; +264 K), or 135 K (26%; +84 K) with graphite, against 66 K. Those figures count as 650 °C the 2 that didn't grow below that, and the 7 that didn't decompose (1 with graphite)."], "members": [{"member": "Ni(CH2CHCH2)2", "note": "With no Hubbard U, rev-vdW-DF2 forms NiO from its elements with a static energy of -1.50 eV, 40% less in size than r²SCAN+rVV10's -2.51, so it may miss an oxide. The precursor's carbon has no sink in the model's main runs, so any that stays shuts the face, and limits the growth by assumption. A lack of deposition by the precursor alone, or a window's upper end, is therefore no sign that it's stable. In the other limit, if its carbon can also become graphite with no barrier, which may be too easy, the precursor alone first goes on depositing at 150 °C in rev-vdW-DF2. Only bare C atoms and chains become graphite, so any other fragments can jam the face, and delay that by over 100 K.", "rev-vdW-DF2": 0.0, "r²SCAN+rVV10": 0.0, "optB88-vdW": 0.0, "RPBE": 0.0}, {"member": "Ni(CH2CHCH2)Cp", "note": "With no Hubbard U, rev-vdW-DF2 forms NiO from its elements with a static energy of -1.50 eV, 40% less in size than r²SCAN+rVV10's -2.51, so it may miss an oxide. The precursor's carbon has no sink in the model's main runs, so any that stays shuts the face, and limits the growth by assumption. A lack of deposition by the precursor alone, or a window's upper end, is therefore no sign that it's stable. In the other limit, if its carbon can also become graphite with no barrier, which may be too easy, the precursor alone first goes on depositing at 300 °C in rev-vdW-DF2. Only bare C atoms and chains become graphite, so any other fragments can jam the face, and delay that by over 100 K.", "rev-vdW-DF2": 0.0, "r²SCAN+rVV10": 0.0, "optB88-vdW": 0.0, "RPBE": 0.0}, {"member": "Ni(CO)4", "note": "With no Hubbard U, rev-vdW-DF2 forms NiO from its elements with a static energy of -1.50 eV, 40% less in size than r²SCAN+rVV10's -2.51, so it may miss an oxide. The precursor's carbon has no sink in the model's main runs, so any that stays shuts the face, and limits the growth by assumption. A lack of deposition by the precursor alone, or a window's upper end, is therefore no sign that it's stable. In the other limit, if its carbon can also become graphite with no barrier, which may be too easy, the precursor alone first goes on depositing at 75 °C in rev-vdW-DF2. Only bare C atoms and chains become graphite, so any other fragments can jam the face, and delay that by over 100 K.", "rev-vdW-DF2": 0.0, "r²SCAN+rVV10": 0.0, "optB88-vdW": 0.0, "RPBE": 0.0}, {"member": "Ni(EtCp)2", "note": "With no Hubbard U, rev-vdW-DF2 forms NiO from its elements with a static energy of -1.50 eV, 40% less in size than r²SCAN+rVV10's -2.51, so it may miss an oxide. The precursor's carbon has no sink in the model's main runs, so any that stays shuts the face, and limits the growth by assumption. A lack of deposition by the precursor alone, or a window's upper end, is therefore no sign that it's stable. In the other limit, if its carbon can also become graphite with no barrier, which may be too easy, the precursor alone first goes on depositing at 350 °C in rev-vdW-DF2. Only bare C atoms and chains become graphite, so any other fragments can jam the face, and delay that by over 100 K.", "rev-vdW-DF2": 0.0, "r²SCAN+rVV10": 0.0, "optB88-vdW": 0.0, "RPBE": 0.0}, {"member": "Ni(Me-amd)2", "note": "With no Hubbard U, rev-vdW-DF2 forms NiO from its elements with a static energy of -1.50 eV, 40% less in size than r²SCAN+rVV10's -2.51, so it may miss an oxide. The precursor's carbon has no sink in the model's main runs, so any that stays shuts the face, and limits the growth by assumption. A lack of deposition by the precursor alone, or a window's upper end, is therefore no sign that it's stable. In the other limit, if its carbon can also become graphite with no barrier, which may be too easy, the precursor alone first goes on depositing at 300 °C in rev-vdW-DF2. Only bare C atoms and chains become graphite, so any other fragments can jam the face, and delay that by over 100 K.", "rev-vdW-DF2": 0.0, "r²SCAN+rVV10": 0.0, "optB88-vdW": 0.0, "RPBE": 0.0}, {"member": "Ni(acac)2", "note": "With no Hubbard U, rev-vdW-DF2 forms NiO from its elements with a static energy of -1.50 eV, 40% less in size than r²SCAN+rVV10's -2.51, so it may miss an oxide. The precursor's carbon has no sink in the model's main runs, so any that stays shuts the face, and limits the growth by assumption. A lack of deposition by the precursor alone, or a window's upper end, is therefore no sign that it's stable. In the other limit, if its carbon can also become graphite with no barrier, which may be too easy, the precursor alone first goes on depositing at 225 °C in rev-vdW-DF2. Only bare C atoms and chains become graphite, so any other fragments can jam the face, and delay that by over 100 K.", "rev-vdW-DF2": 0.0, "r²SCAN+rVV10": 0.0, "optB88-vdW": 0.0, "RPBE": 0.0}, {"member": "Ni(dmap)2", "note": "With no Hubbard U, rev-vdW-DF2 forms NiO from its elements with a static energy of -1.50 eV, 40% less in size than r²SCAN+rVV10's -2.51, so it may miss an oxide. The precursor's carbon has no sink in the model's main runs, so any that stays shuts the face, and limits the growth by assumption. A lack of deposition by the precursor alone, or a window's upper end, is therefore no sign that it's stable. In the other limit, if its carbon can also become graphite with no barrier, which may be too easy, the precursor alone first goes on depositing at 150 °C in rev-vdW-DF2. Only bare C atoms and chains become graphite, so any other fragments can jam the face, and delay that by over 100 K. ", "rev-vdW-DF2": 0.0, "r²SCAN+rVV10": 0.0, "optB88-vdW": 0.0, "RPBE": 0.0}, {"member": "Ni(iPr-dad)2", "note": "With no Hubbard U, rev-vdW-DF2 forms NiO from its elements with a static energy of -1.50 eV, 40% less in size than r²SCAN+rVV10's -2.51, so it may miss an oxide. The precursor's carbon has no sink in the model's main runs, so any that stays shuts the face, and limits the growth by assumption. A lack of deposition by the precursor alone, or a window's upper end, is therefore no sign that it's stable. In the other limit, if its carbon can also become graphite with no barrier, which may be too easy, the precursor alone first goes on depositing at 200 °C in rev-vdW-DF2. Only bare C atoms and chains become graphite, so any other fragments can jam the face, and delay that by over 100 K.", "rev-vdW-DF2": 0.0, "r²SCAN+rVV10": 0.0, "optB88-vdW": 0.0, "RPBE": 0.0}, {"member": "Ni(tmeda)Cl2", "note": "With no Hubbard U, rev-vdW-DF2 forms NiO from its elements with a static energy of -1.50 eV, 40% less in size than r²SCAN+rVV10's -2.51, so it may miss an oxide. The precursor's carbon has no sink in the model's main runs, so any that stays shuts the face, and limits the growth by assumption. A lack of deposition by the precursor alone, or a window's upper end, is therefore no sign that it's stable. In the other limit, if its carbon can also become graphite with no barrier, which may be too easy, the precursor alone first goes on depositing at 500 °C in rev-vdW-DF2. Only bare C atoms and chains become graphite, so any other fragments can jam the face, and delay that by over 100 K. Each functional takes free Ni(tmeda)Cl2 at its own lowest spin, with 0 unpaired electrons in rev-vdW-DF2, but 2 in r²SCAN+rVV10 and 2 in RPBE. On the face they all began from rev-vdW-DF2's spin, so one that favours another may bind it too weakly, by up to several tenths of an eV.", "rev-vdW-DF2": 0.0, "r²SCAN+rVV10": 0.0, "optB88-vdW": 0.0, "RPBE": 0.0}, {"member": "NiCl2", "note": "For this halide the functionals may err downhill. rev-vdW-DF2's enthalpy of NiCl2(g) → Ni(s) + Cl2(g) at 25 °C is 0.29 eV, 63% under CCSD(T)'s 0.78 (which uses the metal's measured sublimation), and optB88-vdW's is near it. So their growth, above all by the precursor alone, may be false or begin too cold. With no Hubbard U, rev-vdW-DF2 forms NiO from its elements with a static energy of -1.50 eV, 40% less in size than r²SCAN+rVV10's -2.51, so it may miss an oxide. In rev-vdW-DF2 NiCl2's dose is over 10,000 times its vapour pressure at 50 to 275 °C, so it would probably just condense there. The model doesn't let it, so any growth there may be false.", "rev-vdW-DF2": 0.0, "r²SCAN+rVV10": 0.0, "optB88-vdW": 0.0, "RPBE": 0.0}, {"member": "NiCp(NO)", "note": "With no Hubbard U, rev-vdW-DF2 forms NiO from its elements with a static energy of -1.50 eV, 40% less in size than r²SCAN+rVV10's -2.51, so it may miss an oxide. The precursor's carbon has no sink in the model's main runs, so any that stays shuts the face, and limits the growth by assumption. A lack of deposition by the precursor alone, or a window's upper end, is therefore no sign that it's stable. In the other limit, if its carbon can also become graphite with no barrier, which may be too easy, the precursor alone first goes on depositing at 300 °C in rev-vdW-DF2. Only bare C atoms and chains become graphite, so any other fragments can jam the face, and delay that by over 100 K.", "rev-vdW-DF2": 0.0, "r²SCAN+rVV10": 0.0, "optB88-vdW": 0.0, "RPBE": 0.0}, {"member": "NiCp2", "note": "With no Hubbard U, rev-vdW-DF2 forms NiO from its elements with a static energy of -1.50 eV, 40% less in size than r²SCAN+rVV10's -2.51, so it may miss an oxide. The precursor's carbon has no sink in the model's main runs, so any that stays shuts the face, and limits the growth by assumption. A lack of deposition by the precursor alone, or a window's upper end, is therefore no sign that it's stable. In the other limit, if its carbon can also become graphite with no barrier, which may be too easy, the precursor alone first goes on depositing at 275 °C in rev-vdW-DF2. Only bare C atoms and chains become graphite, so any other fragments can jam the face, and delay that by over 100 K.", "rev-vdW-DF2": 0.0, "r²SCAN+rVV10": 0.0, "optB88-vdW": 0.0, "RPBE": 0.0}], "agreement": {"margin": 25.0, "all methods but RPBE": {"on_each_member's_sign": {"agree": 0, "disagree": 0, "too_close_to_tell": 12}, "on_each_pair's_order": {"agree": 0, "disagree": 0, "too_close_to_tell": 66}}, "all methods": {"on_each_member's_sign": {"agree": 0, "disagree": 0, "too_close_to_tell": 12}, "on_each_pair's_order": {"agree": 0, "disagree": 0, "too_close_to_tell": 66}}, "r²SCAN+rVV10 against rev-vdW-DF2": {"on_each_member's_sign": {"agree": 0, "disagree": 0, "too_close_to_tell": 12}, "on_each_pair's_order": {"agree": 0, "disagree": 0, "too_close_to_tell": 66}, "mean_difference": 0.0, "mean_absolute_difference_as_percent_of_the_mean_size": null, "mean_absolute_difference_in_changes_between_members_as_percent_of_their_mean_size": null}, "optB88-vdW against rev-vdW-DF2": {"on_each_member's_sign": {"agree": 0, "disagree": 0, "too_close_to_tell": 12}, "on_each_pair's_order": {"agree": 0, "disagree": 0, "too_close_to_tell": 66}, "mean_difference": 0.0, "mean_absolute_difference_as_percent_of_the_mean_size": null, "mean_absolute_difference_in_changes_between_members_as_percent_of_their_mean_size": null}, "RPBE against rev-vdW-DF2": {"on_each_member's_sign": {"agree": 0, "disagree": 0, "too_close_to_tell": 12}, "on_each_pair's_order": {"agree": 0, "disagree": 0, "too_close_to_tell": 66}, "mean_difference": 0.0, "mean_absolute_difference_as_percent_of_the_mean_size": null, "mean_absolute_difference_in_changes_between_members_as_percent_of_their_mean_size": null}}}]}